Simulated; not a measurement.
{"property": "nucleation of a metal on a surface: a small cluster", "metal": "Ta", "atoms": 3, "substrate": "Mo(110), with half a layer of O in threefold hollows (2×1)", "series": ["Ta clusters on Mo(110), with half a layer of O in threefold hollows (2×1), by the number of atoms", "Clusters of 3 atoms on Mo(110), with half a layer of O in threefold hollows (2×1), by the metal", "Clusters of 3 Ta atoms, by the substrate"], "slab": "The slab was cut from the bulk crystal, with 4 atomic layers. The lowest 2 are held at the bulk's places. Its cell has 72 atoms. The pattern of O is borrowed from W(110).", "method": "Plane-wave PAW DFT, with a dipole correction, a 3×3 k-mesh and 0.15 eV of Gaussian smearing, from which the energies are extrapolated to none. r²SCAN+rVV10 (cutoff 570 eV) chose the structures. RPBE (510 eV) and PBEsol (510 eV) relaxed those again wherever they give a value, with no wider search. All are on r²SCAN+rVV10's lattice. In the DFT code each final energy had a search for lower electronic states with collinear spins, which doesn't try every magnetic order. There is no spin–orbit, zero-point or thermal term, and no vibrations were calculated. The free atom is in each method's lowest state, which needn't be the real atom's.", "search": "The learned potentials PET-MAD-S v1.6.0 and PET-OMat-S v1.0.0 (with D3) and a third one relaxed 594 random, grown and altered starts, some of them as deep as the lone adatom, and any that split or came within 4.3 Å of its periodic image was dropped. r²SCAN+rVV10 at 450 eV on a 2×2 k-mesh shifted off Γ began to relax 12 of their low structures, and went on with 2, of which 2 had the full settings. A potential also chose some of the relaxations' steps, but every structure here ends on DFT's own forces (at most 0.06 eV/Å, or 0.08 in the other relaxed methods). The lone adatom was relaxed from a structure that another search had found. In RPBE the lone adatom is a lower one, at another site or spin than the one that is printed, from a separate search for its diffusion in the same cell. The clusters had no such search, so that is left out of the agreement on the binding's sign.", "definitions": "On the learned potentials most of this metal's clusters break bonds of this surface, so flat and heaped ones aren't compared. The energies are of the lowest structure that was met by relaxing clusters onto the surface, and include any reaction, so the binding against free atoms is only a lower bound. A positive binding is a gain.", "known_errors": "This method missed our own marks against measurements. In r²SCAN+rVV10, dimers' binding on metals had a median error of 47% (0.09 eV; always guessing the measured median gives 34%), too strong in 6 of 14, with the right sign in 10 of 11 changes over 0.1 eV. Lone atoms' binding, nearly all on metals, had a median error of 26% (0.53 eV; always guessing the measured median gives 15%), too strong in 21 of 26, with the right sign in 48 of 62 changes over 0.1 eV. Whether the flat cluster of six is the lower gave the observed wetting in 50 of 59 pairs, and wrongly said 'wets' in 9 and 'does not wet' in 0, while guessing that metals alone are wetted gets 50. No nitride, silica or passivated face was among these. A search of twice the effort from another seed, on 5 random pairs of this sort, ended over 0.1 eV lower for 3 of 10 structures and as much higher for 1 (by at most 0.6 eV, or 4% of that one's binding against free atoms).", "doubts": ["Some of these results are doubtful; see the notes after them."], "energies_eV": {"binding per atom, against lone adatoms": {"r²SCAN+rVV10": 1.17, "RPBE": 0.93, "PBEsol": 1.09}, "energy per atom over the bulk metal": {"r²SCAN+rVV10": 0.08, "RPBE": -0.04, "PBEsol": 0.18}, "binding per atom, against free atoms": {"r²SCAN+rVV10": 8.22, "RPBE": 7.52, "PBEsol": 8.75}}, "agreement_on_the_sign": {"binding per atom, against lone adatoms": "all 2 methods agree"}, "structures_in_r²SCAN+rVV10": {"surface_cell_ang": [[10.89, 0.0], [-3.63, 10.27]], "lowest": {"shape": "planar", "distances_between_neighbours_ang": [3.02, 3.22], "each_atom's_nearest_in_the_slab_ang": ["O 1.90, O 1.90, O 1.91", "O 1.93, O 2.06", "O 1.93, O 1.97"], "heights_over_the_clean_slab's_highest_atom_but_H_ang": [1.25, 0.83, 0.91], "slab_bonds_parted": {"Mo–O": 7}, "largest_move_of_a_slab_atom_but_H_ang": 4.44, "bader_charge_e": 4.48, "atoms'_Hirshfeld_moments_muB": [0.0, 0.0, 0.0], "moment_of_the_cell_muB": 0.0, "work_function_eV": 4.43, "binding_within_the_cluster_lifted_off_and_frozen_eV": 3.66, "binding_of_that_frozen_cluster_to_the_slab_eV": 21.0, "distance_to_its_periodic_image_ang": 6.5, "atoms_from_its_middle_ang": ["Ta 0.59 0.74 0.26", "Ta -2.30 1.52 -0.17", "Ta 1.70 -2.26 -0.09"], "nearest_slab_atoms_ang": ["O 1.23 -0.83 1.12", "O 2.05 1.79 -0.37", "O -0.90 1.50 1.17", "O 2.82 -3.76 -0.71", "O -4.25 1.30 -0.77", "Mo 0.34 -2.11 -2.24", "Mo -1.36 3.01 -2.06", "Mo 3.23 -2.02 -2.18", "Mo -3.15 0.31 -2.31", "Mo -0.50 0.38 -2.14", "Mo 2.34 0.48 -2.10", "Mo -4.02 3.00 -2.11", "Mo 1.29 -4.54 -2.14", "Mo 1.42 2.97 -2.11"]}}, "lone_adatom": {"binding_against_the_free_atom_eV": {"r²SCAN+rVV10": 7.05, "RPBE": 6.59, "PBEsol": 7.66}, "in_r²SCAN+rVV10": {"each_atom's_nearest_in_the_slab_ang": ["O 1.82, O 2.03"], "heights_over_the_clean_slab's_highest_atom_but_H_ang": [0.83], "slab_bonds_parted": {"Mo–O": 2}, "largest_move_of_a_slab_atom_but_H_ang": 1.64, "bader_charge_e": 1.31, "atoms'_Hirshfeld_moments_muB": [0.0], "moment_of_the_cell_muB": 0.0, "work_function_eV": 4.72}}, "free_atom's_unpaired_electrons": {"r²SCAN+rVV10": 3.0, "RPBE": 3.0, "PBEsol": 3.0}, "bulk_metal_cohesive_energy_eV": {"r²SCAN+rVV10": 8.3, "RPBE": 7.48, "PBEsol": 8.93}, "clean_slab_in_r²SCAN+rVV10": {"work_function_eV": 5.16}, "other_runs": "Those of the lone adatom, the clean slab and the other references are in this pair's record of two atoms, and each smaller cluster's in its own.", "notes_on_the_results": {"doubts": ["On the learned potentials, bonds of the slab parted under 100% of the clusters of four that were let down on it. Such structures are many, so a lower one may well have been missed, for the lone adatom too."]}, "run_times": ["relaxations with a learned potential, and not DFT, 2 runs (75 atoms): 10 to 17 s each on one shared H100.", "search for a cluster's structures on the learned potential PET-MAD-S v1.6.0 (75 atoms): 728 s on 8 vCPUs (AMD EPYC).", "search for a cluster's structures on the learned potential PET-OMat-S v1.0.0 (75 atoms): 1,039 s on 8 vCPUs (AMD EPYC).", "r²SCAN+rVV10 points of a first look at a cluster, in the DFT code, 4 runs (75 atoms): 12 to 23 s each on one H100.", "r²SCAN+rVV10 points of a first look at a cluster (first steps chosen on PET-MAD-S v1.6.0, corrected to them), in the DFT code, 4 runs (75 atoms): 20 to 47 s each on one H100.", "r²SCAN+rVV10 points of a first look at a cluster (first steps chosen on PET-OMat-S v1.0.0, corrected to them), in the DFT code, 4 runs (75 atoms): 17 to 26 s each on one H100.", "r²SCAN+rVV10 points that relax a cluster (first steps chosen on PET-MAD-S v1.6.0, corrected to them), in the DFT code, 2 runs (75 atoms): 22 to 41 s each on one H100.", "r²SCAN+rVV10 points that relax a cluster, with the search for lower states (first steps chosen on PET-MAD-S v1.6.0, corrected to them), in the DFT code, 2 runs (75 atoms): 58 to 62 s each on one H100.", "search for a cluster's structures at the lone adatom's depth, on the learned potential PET-MAD-S v1.6.0 (75 atoms): 108 s on 16 vCPUs (Intel Xeon).", "search for a cluster's structures at the lone adatom's depth, on the learned potential PET-OMat-S v1.0.0 (75 atoms): 144 s on 16 vCPUs (Intel Xeon).", "RPBE points that relax a cluster, with the search for lower states (first steps chosen on PET-MAD-S v1.6.0, corrected to them), in the DFT code (75 atoms): 37 s on one H100.", "PBEsol points that relax a cluster, with the search for lower states (first steps chosen on PET-MAD-S v1.6.0, corrected to them), in the DFT code (75 atoms): 41 s on one H100.", "r²SCAN+rVV10 single points of a cluster lifted off its slab, with the search for lower states, in the DFT code (3 atoms): 24 s on one H100."]}